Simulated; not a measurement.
{"material": "I-42d CuAlS₂(101) on P-3m1 HfS₂(0001)", "family": "junctions of semiconductors and insulators", "design": {"substrate": "HfS2", "film": "CuAlS2", "fit": 1}, "method": "One abrupt interface between two stoichiometric slabs in vacuum, at 0 K, with the film strained to the substrate. Indices are on the axes of each space group's standard setting. Each crystal was relaxed beforehand in r²SCAN+rVV10 in VASP. The learned potential PET-MAD ranked its faces and endings, and with D3 chose the arrangement, and but for magnetic metals and some other magnets set the film's thinning and inner displacements and each slab's far face, which DFT holds as they are. r²SCAN+rVV10 in our DFT code (PAW, 480 eV, dipole correction) relaxed up to 6 Å on each side of the interface, and the same atoms of each slab alone, for up to three pairs of endings. The values are those of the pair with the highest work of separation less the cost of its two cuts, which is the potential's less what the bare slabs gain in DFT. Band edges are those of the unstrained bulk crystals in HSE06, plus any spin–orbit shift from r²SCAN in VASP, lined up by the atoms' potentials in each slab's middle, and followed to the interface along any field there.", "check_against_measurements": {"summary": "The valence offsets were compared with published measurements on 103 pairs, whatever face was measured, and the conduction offsets on 40, many of them derived from measured gaps. They were 0.91 and 0.93 eV off (root mean square). Half of the valence offsets were within 0.38 eV, but 19 missed by over 1 eV, and the worst by 3.9 eV. Sorted afterwards, those with a face that is said to be made neutral by a partly filled plane, or with a warning of a field, did no better than predicting no change, and those with a gap of over 6 eV were about 1.2 eV off. The work and the dipole are unchecked. About a fifth of the library was added after this comparison: most of its magnets, ordered alloys and semimetals, every crystal of over 24 atoms, and those with Pr, Nd or a noble gas.", "properties": {"valence offset": {"bar": "missed, with a mean error in a change of 0.92 eV, against a bar of 0.35 and 1.76 for predicting no change", "least_change_taken_as_resolved": "0.95 eV"}, "conduction offset": {"bar": "missed, with a mean error in a change of 0.70 eV, against a bar of 0.35 and 1.42 for predicting no change", "least_change_taken_as_resolved": "0.95 eV"}}}, "known_limit": "Our DFT code often warns that a k-mesh, which is shifted off Γ, lacks the crystal's symmetry. For 107 bulk crystals with that warning, the HSE06 gaps were within 0.1 eV of VASP's. Its effect on the slabs is untested.", "warnings": ["Nothing tests how far the two crystals would react in time, or whether this interface could be grown. Other faces, endings or oxygen contents can give very different values."], "substrate": {"formula": "HfS2", "space_group": "P-3m1", "lattice_lengths_A": [3.63, 3.63, 5.885], "face": "(0001)", "cells_in_the_ending": 1, "outer_planes_before_relaxing": "S, Hf at 1.4 Å, S at 2.9 Å", "on_the_relaxed_bare_face": "each element's outermost atom lies at a depth of 0.0 Å for S and 1.4 Å for Hf", "hse06_gap_eV": 1.85, "r2scan_rvv10_gap_without_spin_orbit_coupling_eV": 1.33, "spin_orbit_coupling_included": true, "bare_ionisation_energy_eV": 6.81, "bare_electron_affinity_eV": 4.96}, "film": {"formula": "CuAlS2", "space_group": "I-42d", "lattice_lengths_A": [5.277, 5.277, 10.446], "face": "(101)", "cells_in_the_ending": 1, "outer_planes_before_relaxing": "Cu, S at 0.6 Å, Cu at 1.2 Å, S at 1.8 Å", "on_the_relaxed_bare_face": "each element's outermost atom lies at a depth of 0.0 Å for S, 0.6 Å for Cu and 2.0 Å for Al", "note": "The lattice lengths are the unstrained crystal's, and the bare levels the strained film's.", "hse06_gap_eV": 3.14, "r2scan_rvv10_gap_without_spin_orbit_coupling_eV": 2.24, "spin_orbit_coupling_included": true, "bare_ionisation_energy_eV": 6.24, "bare_electron_affinity_eV": 3.11}, "fit": "3 cells of CuAlS₂(101) on 8 of HfS₂(0001), with [11-1] along [1-100], in 91.3 Å² and 192 atoms; the film is strained by +0.6% and −2.1% in the plane and +0.7% along its normal", "values": {"valence_offset_eV": 0.76, "conduction_offset_eV": 2.05, "work_of_separation_J_per_m2": 0.23, "shortest_distance_across_A": 2.28, "interface_dipole_eV": 0.2, "alignment": "staggered (type II), with the lower conduction edge in HfS₂ and the higher valence edge in CuAlS₂"}, "standard_errors": {}, "definitions": {"valence_offset_eV": "The film's valence edge less the substrate's.", "conduction_offset_eV": "The film's conduction edge less the substrate's.", "work_of_separation_J_per_m2": "The energy to part the interface into two relaxed slabs, with the film still strained.", "shortest_distance_across_A": "The shortest distance between an atom of the substrate and one of the film.", "interface_dipole_eV": "How far joining raises the film's levels against the substrate's, from where a common vacuum level puts them."}, "search": ["the learned potential PET-MAD, with D3's dispersion, relaxed 32 placings of 2 pairs of endings, and has a work of separation of 0.33 J/m² for this one", "HfS₂ ends, before relaxing and in one cell of its face, in S, Hf at 1.4 Å, S at 2.9 Å", "CuAlS₂ ends, before relaxing and in one cell of its face, in Cu, S at 0.6 Å, Cu at 1.2 Å, S at 1.8 Å"], "other_endings": ["in the same DFT with CuAlS₂ ending in S, Al at 0.6 Å, S at 1.1 Å, Al at 1.7 Å, which ranks 0.05 J/m² behind: valence offset +0.33 eV, conduction offset +1.62 eV, dipole −0.03 eV and work of separation 0.20 J/m², with a bare ionisation energy of 6.45 eV for CuAlS₂ and S–S nearest across (its joined cell's furthest atom, of Al, moved 0.71 Å)"], "bonding": "shortest distance across 2.28 Å (Cu–S, the film's atom first); contacts within 1.17 times their covalent radii and 0.7 Å of both atoms' shortest: Cu–S 3.3 per nm² at 2.28–2.31 Å", "structure": {"cell_A": [[0.0, 6.287, 0.0], [-14.519, 0.0, 0.0], [0.0, 0.0, 56.0]], "symbols": "S Hf S S Hf S S Hf S S Hf S S Hf S S Hf S S Hf S S Hf S S Hf S S Hf S S Hf S S Hf S S Hf S S Hf S S Hf S S Hf S S Hf S S Hf S S Hf S S Hf S S Hf S S Hf S S Hf S S Hf S S Hf S S Hf S S Hf S S Hf S S Hf S S Hf S S Hf S S Hf S S Al S Al S Cu S Cu S Al S Al S Cu S Cu S Al S Al S Cu S Cu S Al S Al S Cu S Cu S Al S Al S Cu S Cu S Al S Al S Cu S Cu S Al S Al S Cu S Cu S Al S Al S Cu S Cu S Al S Al S Cu S Cu S Al S Al S Cu S Cu S Al S Al S Cu S Cu S Al S Al S Cu S Cu", "substrate_atoms": 96, "positions_from_the_learned_potential_A": [[-9.08, 1.04, 7.55], [-10.89, 6.27, 8.99], [-10.89, 2.09, 10.42], [-9.07, 1.05, 13.44], [-10.89, -0.0, 14.87], [-10.89, 2.1, 16.31], [-9.07, 1.05, 19.32], [-10.89, -0.0, 20.76], [-10.89, 2.1, 22.19], [-9.05, 1.0, 25.2], [-10.9, 0.0, 26.61], [-10.87, 2.1, 28.0], [-10.89, 4.18, 7.55], [-12.71, 3.13, 8.99], [-12.71, 5.23, 10.42], [-10.89, 4.19, 13.44], [-12.7, 3.14, 14.87], [-12.7, 5.24, 16.31], [-10.89, 4.19, 19.32], [-12.7, 3.14, 20.76], [-12.7, 5.24, 22.19], [-10.86, 4.2, 25.17], [-12.67, 3.15, 26.58], [-12.71, 5.23, 28.04], [-5.45, 1.04, 7.55], [-7.27, 6.27, 8.99], [-7.26, 2.09, 10.42], [-5.44, 1.05, 13.44], [-7.26, -0.0, 14.87], [-7.26, 2.1, 16.31], [-5.44, 1.05, 19.32], [-7.26, -0.0, 20.76], [-7.26, 2.1, 22.19], [-5.45, 1.03, 25.21], [-7.25, 6.27, 26.67], [-7.26, 2.07, 28.03], [-7.26, 4.18, 7.55], [-9.08, 3.13, 8.99], [-9.08, 5.23, 10.42], [-7.26, 4.19, 13.44], [-9.07, 3.14, 14.87], [-9.07, 5.24, 16.31], [-7.26, 4.19, 19.32], [-9.07, 3.14, 20.76], [-9.07, 5.24, 22.19], [-7.22, 4.2, 25.23], [-9.06, 3.11, 26.58], [-9.11, 5.22, 28.13], [-1.82, 1.04, 7.55], [-3.64, 6.27, 8.99], [-3.63, 2.09, 10.42], [-1.81, 1.05, 13.44], [-3.63, 6.29, 14.87], [-3.63, 2.1, 16.31], [-1.81, 1.05, 19.32], [-3.63, 6.29, 20.76], [-3.63, 2.1, 22.19], [-1.8, 1.05, 25.14], [-3.58, 0.0, 26.58], [-3.59, 2.08, 28.07], [-3.63, 4.18, 7.55], [-5.45, 3.13, 8.99], [-5.45, 5.23, 10.42], [-3.63, 4.19, 13.44], [-5.44, 3.14, 14.87], [-5.44, 5.24, 16.31], [-3.63, 4.19, 19.32], [-5.44, 3.14, 20.76], [-5.44, 5.24, 22.19], [-3.67, 4.18, 25.18], [-5.43, 3.1, 26.66], [-5.41, 5.25, 28.14], [-12.71, 1.04, 7.55], [-0.01, 6.27, 8.99], [-0.0, 2.09, 10.42], [-12.7, 1.05, 13.44], [0.0, 0.0, 14.87], [-0.0, 2.1, 16.31], [-12.7, 1.05, 19.32], [0.0, 0.0, 20.76], [-0.0, 2.1, 22.19], [-12.68, 1.05, 25.16], [-14.5, 6.25, 26.55], [-0.01, 2.09, 28.05], [-0.0, 4.18, 7.55], [-1.82, 3.13, 8.99], [-1.82, 5.23, 10.42], [-0.0, 4.19, 13.44], [-1.81, 3.14, 14.87], [-1.81, 5.24, 16.31], [-0.0, 4.19, 19.32], [-1.81, 3.14, 20.76], [-1.81, 5.24, 22.19], [-14.49, 4.16, 25.13], [-1.82, 3.15, 26.55], [-1.77, 5.22, 27.93], [-0.19, 0.06, 48.45], [-1.65, 1.13, 47.27], [-6.49, 1.2, 47.51], [-3.57, 4.19, 46.8], [-3.17, 0.05, 46.09], [-5.2, 1.05, 45.65], [-14.19, 5.3, 44.97], [-1.61, 0.09, 44.43], [-6.03, 0.14, 43.73], [-3.12, 3.27, 43.2], [-2.66, 5.38, 42.59], [-4.58, 0.13, 42.0], [-4.08, 2.24, 41.44], [-1.19, 5.36, 40.83], [-5.53, 5.41, 40.22], [-2.66, 2.24, 39.65], [-2.17, 4.38, 39.0], [-4.1, 5.4, 38.46], [-3.64, 1.23, 37.85], [-5.57, 2.26, 37.26], [-0.23, 0.18, 36.7], [-2.18, 1.21, 36.08], [-6.52, 1.25, 35.48], [-3.63, 4.37, 34.91], [-3.18, 0.25, 34.32], [-5.11, 1.24, 33.71], [-14.42, 5.47, 33.14], [-1.83, 0.22, 32.49], [-6.1, 0.25, 31.93], [-12.69, 5.77, 31.8], [-2.65, 5.58, 30.7], [-4.78, 5.86, 30.23], [-5.03, 4.26, 48.45], [-6.49, 5.32, 47.27], [-11.33, 5.39, 47.51], [-8.41, 2.1, 46.8], [-8.01, 4.24, 46.09], [-10.04, 5.25, 45.65], [-4.51, 3.2, 44.97], [-6.45, 4.28, 44.43], [-10.87, 4.33, 43.73], [-7.96, 1.18, 43.2], [-7.5, 3.29, 42.59], [-9.42, 4.32, 42.0], [-8.92, 0.15, 41.44], [-6.03, 3.27, 40.83], [-10.37, 3.32, 40.22], [-7.5, 0.15, 39.65], [-7.01, 2.28, 39.0], [-8.94, 3.31, 38.46], [-8.48, 5.42, 37.85], [-10.41, 0.16, 37.26], [-5.07, 4.37, 36.7], [-7.02, 5.4, 36.08], [-11.37, 5.45, 35.47], [-8.49, 2.27, 34.88], [-8.03, 4.44, 34.31], [-9.95, 5.43, 33.69], [-4.7, 3.37, 33.17], [-6.63, 4.41, 32.52], [-10.89, 4.44, 31.87], [-3.02, 3.72, 31.77], [-7.36, 3.48, 30.71], [-9.27, 4.48, 30.29], [-9.87, 2.16, 48.45], [-11.33, 3.22, 47.27], [-1.65, 3.29, 47.51], [-13.25, 0.0, 46.8], [-12.85, 2.14, 46.09], [-0.36, 3.15, 45.65], [-9.35, 1.11, 44.97], [-11.29, 2.19, 44.43], [-1.19, 2.23, 43.73], [-12.8, 5.37, 43.2], [-12.34, 1.19, 42.59], [-14.26, 2.22, 42.0], [-13.76, 4.34, 41.44], [-10.87, 1.17, 40.83], [-0.69, 1.22, 40.22], [-12.34, 4.34, 39.65], [-11.85, 0.19, 39.0], [-13.78, 1.21, 38.46], [-13.32, 3.32, 37.85], [-0.73, 4.35, 37.26], [-9.91, 2.28, 36.7], [-11.86, 3.3, 36.08], [-1.67, 3.35, 35.48], [-13.33, 0.2, 34.87], [-12.84, 2.36, 34.27], [-0.26, 3.34, 33.69], [-9.55, 1.28, 33.14], [-11.47, 2.31, 32.44], [-1.26, 2.34, 31.92], [-7.84, 1.65, 31.8], [-12.23, 1.3, 30.67], [-14.26, 2.02, 30.3]], "relaxed_positions_A": [[-9.08, 1.04, 7.55], [-10.89, 6.27, 8.99], [-10.89, 2.09, 10.42], [-9.07, 1.05, 13.44], [-10.89, 0.0, 14.87], [-10.89, 2.1, 16.31], [-9.07, 1.05, 19.32], [-10.89, 0.0, 20.76], [-10.89, 2.1, 22.19], [-9.04, 1.0, 25.19], [-10.88, -0.01, 26.62], [-10.86, 2.1, 28.01], [-10.89, 4.18, 7.55], [-12.71, 3.13, 8.99], [-12.71, 5.23, 10.42], [-10.89, 4.19, 13.44], [-12.7, 3.14, 14.87], [-12.7, 5.24, 16.31], [-10.89, 4.19, 19.32], [-12.7, 3.14, 20.76], [-12.7, 5.24, 22.19], [-10.85, 4.2, 25.16], [-12.66, 3.14, 26.59], [-12.7, 5.22, 28.04], [-5.45, 1.04, 7.55], [-7.27, 6.27, 8.99], [-7.26, 2.09, 10.42], [-5.44, 1.05, 13.44], [-7.26, 0.0, 14.87], [-7.26, 2.1, 16.31], [-5.44, 1.05, 19.32], [-7.26, 0.0, 20.76], [-7.26, 2.1, 22.19], [-5.43, 1.03, 25.21], [-7.24, 6.27, 26.66], [-7.25, 2.07, 28.03], [-7.26, 4.18, 7.55], [-9.08, 3.13, 8.99], [-9.08, 5.23, 10.42], [-7.26, 4.19, 13.44], [-9.07, 3.14, 14.87], [-9.07, 5.24, 16.31], [-7.26, 4.19, 19.32], [-9.07, 3.14, 20.76], [-9.07, 5.24, 22.19], [-7.22, 4.2, 25.21], [-9.05, 3.11, 26.58], [-9.09, 5.2, 28.13], [-1.82, 1.04, 7.55], [-3.64, 6.27, 8.99], [-3.63, 2.09, 10.42], [-1.81, 1.05, 13.44], [-3.63, 6.29, 14.87], [-3.63, 2.1, 16.31], [-1.81, 1.05, 19.32], [-3.63, 6.29, 20.76], [-3.63, 2.1, 22.19], [-1.8, 1.05, 25.14], [-3.58, -0.0, 26.6], [-3.58, 2.09, 28.07], [-3.63, 4.18, 7.55], [-5.45, 3.13, 8.99], [-5.45, 5.23, 10.42], [-3.63, 4.19, 13.44], [-5.44, 3.14, 14.87], [-5.44, 5.24, 16.31], [-3.63, 4.19, 19.32], [-5.44, 3.14, 20.76], [-5.44, 5.24, 22.19], [-3.66, 4.18, 25.18], [-5.42, 3.11, 26.66], [-5.4, 5.24, 28.14], [-12.71, 1.04, 7.55], [-0.01, 6.27, 8.99], [-0.0, 2.09, 10.42], [-12.7, 1.05, 13.44], [0.0, 0.0, 14.87], [0.0, 2.1, 16.31], [-12.7, 1.05, 19.32], [0.0, 0.0, 20.76], [0.0, 2.1, 22.19], [-12.67, 1.04, 25.15], [-14.5, 6.26, 26.55], [0.01, 2.08, 28.06], [-0.0, 4.18, 7.55], [-1.82, 3.13, 8.99], [-1.82, 5.23, 10.42], [0.0, 4.19, 13.44], [-1.81, 3.14, 14.87], [-1.81, 5.24, 16.31], [0.0, 4.19, 19.32], [-1.81, 3.14, 20.76], [-1.81, 5.24, 22.19], [-14.47, 4.16, 25.13], [-1.8, 3.15, 26.57], [-1.76, 5.22, 27.95], [-0.2, 0.07, 48.46], [-1.66, 1.13, 47.29], [-6.5, 1.21, 47.53], [-3.58, 4.2, 46.82], [-3.18, 0.06, 46.11], [-5.21, 1.06, 45.67], [-14.2, 5.31, 44.98], [-1.62, 0.1, 44.45], [-6.04, 0.15, 43.75], [-3.13, 3.28, 43.22], [-2.67, 5.39, 42.6], [-4.59, 0.14, 42.02], [-4.09, 2.25, 41.46], [-1.2, 5.37, 40.84], [-5.54, 5.42, 40.23], [-2.67, 2.25, 39.66], [-2.18, 4.39, 39.02], [-4.11, 5.41, 38.48], [-3.65, 1.24, 37.86], [-5.58, 2.27, 37.27], [-0.24, 0.19, 36.72], [-2.19, 1.22, 36.1], [-6.53, 1.26, 35.49], [-3.64, 4.39, 34.93], [-3.19, 0.26, 34.31], [-5.11, 1.25, 33.72], [-14.43, 5.48, 33.14], [-1.84, 0.22, 32.5], [-6.1, 0.25, 31.93], [-12.72, 5.77, 31.8], [-2.63, 5.57, 30.69], [-4.76, 5.86, 30.25], [-5.04, 4.27, 48.46], [-6.5, 5.33, 47.29], [-11.34, 5.4, 47.53], [-8.42, 2.11, 46.82], [-8.02, 4.25, 46.11], [-10.05, 5.26, 45.67], [-4.52, 3.21, 44.98], [-6.46, 4.29, 44.45], [-10.88, 4.34, 43.75], [-7.97, 1.19, 43.22], [-7.51, 3.3, 42.6], [-9.43, 4.33, 42.02], [-8.93, 0.16, 41.46], [-6.04, 3.28, 40.84], [-10.38, 3.33, 40.23], [-7.51, 0.16, 39.66], [-7.02, 2.29, 39.02], [-8.95, 3.32, 38.48], [-8.49, 5.43, 37.86], [-10.42, 0.17, 37.27], [-5.08, 4.38, 36.72], [-7.03, 5.41, 36.1], [-11.37, 5.46, 35.48], [-8.5, 2.28, 34.9], [-8.04, 4.45, 34.32], [-9.96, 5.44, 33.71], [-4.72, 3.39, 33.18], [-6.65, 4.42, 32.55], [-10.9, 4.45, 31.88], [-3.06, 3.71, 31.77], [-7.34, 3.48, 30.71], [-9.26, 4.48, 30.32], [-9.88, 2.17, 48.46], [-11.34, 3.23, 47.29], [-1.66, 3.3, 47.53], [-13.26, 0.01, 46.82], [-12.86, 2.15, 46.11], [-0.37, 3.16, 45.67], [-9.36, 1.12, 44.98], [-11.3, 2.2, 44.45], [-1.2, 2.24, 43.75], [-12.81, 5.38, 43.22], [-12.35, 1.2, 42.6], [-14.27, 2.23, 42.02], [-13.77, 4.35, 41.46], [-10.88, 1.18, 40.84], [-0.7, 1.23, 40.23], [-12.35, 4.35, 39.66], [-11.86, 0.2, 39.02], [-13.79, 1.22, 38.48], [-13.33, 3.33, 37.86], [-0.74, 4.36, 37.27], [-9.92, 2.29, 36.72], [-11.87, 3.31, 36.1], [-1.67, 3.36, 35.48], [-13.34, 0.21, 34.89], [-12.85, 2.37, 34.26], [-0.27, 3.34, 33.71], [-9.56, 1.29, 33.14], [-11.48, 2.31, 32.45], [-1.27, 2.35, 31.91], [-7.86, 1.64, 31.79], [-12.21, 1.29, 30.67], [-14.25, 2.01, 30.33]], "largest_force_eV_per_A": 0.024}, "run_times": ["structure search with the learned potential PET-MAD and D3 (192 atoms): 241 s on 16 vCPUs (Intel Xeon).", "r²SCAN+rVV10 potentials and edges of a bulk crystal in our DFT code, 2 runs (3 to 8 atoms): 5 to 6 s each on 16 vCPUs (AMD EPYC).", "HSE06 band edges of a bulk crystal in our DFT code, 2 runs (3 to 8 atoms): 8 to 15 s each on 16 vCPUs (AMD EPYC).", "r²SCAN+rVV10 relaxation of a slab in our DFT code, 5 runs (96 to 192 atoms): 46 to 692 s each on 16 vCPUs (AMD EPYC, Intel Xeon).", "r²SCAN+rVV10 single point of a slab in our DFT code, 5 runs (96 to 192 atoms): 29 to 341 s each on 16 vCPUs (AMD EPYC)."]}